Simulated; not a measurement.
{"material": "P4₂/mnm TiO₂(101) on P4₂/mnm CoF₂(101)", "family": "junctions of semiconductors and insulators", "design": {"substrate": "CoF2", "film": "TiO2", "fit": 1}, "method": "One abrupt interface between two stoichiometric slabs in vacuum, at 0 K, with the film strained to the substrate. Indices are on the axes of each space group's standard setting. Each crystal was relaxed beforehand in r²SCAN+rVV10 in VASP. The learned potential PET-MAD ranked its faces and endings, and with D3 chose the arrangement, and but for magnetic metals and some other magnets set the film's thinning and inner displacements and each slab's far face, which DFT holds as they are. r²SCAN+rVV10 in our DFT code (PAW, 480 eV, dipole correction) relaxed up to 6 Å on each side of the interface, and the same atoms of each slab alone, for up to three pairs of endings. The values are those of the pair with the highest work of separation less the cost of its two cuts, which is the potential's less what the bare slabs gain in DFT. Band edges are those of the unstrained bulk crystals in HSE06, plus any spin–orbit shift from r²SCAN in VASP, lined up by the atoms' potentials in each slab's middle, and followed to the interface along any field there.", "check_against_measurements": {"summary": "The valence offsets were compared with published measurements on 103 pairs, whatever face was measured, and the conduction offsets on 40, many of them derived from measured gaps. They were 0.91 and 0.93 eV off (root mean square). Half of the valence offsets were within 0.38 eV, but 19 missed by over 1 eV, and the worst by 3.9 eV. Sorted afterwards, those with a face that is said to be made neutral by a partly filled plane, or with a warning of a field, did no better than predicting no change, and those with a gap of over 6 eV were about 1.2 eV off. The work and the dipole are unchecked. About a fifth of the library was added after this comparison: most of its magnets, ordered alloys and semimetals, every crystal of over 24 atoms, and those with Pr, Nd or a noble gas.", "properties": {"valence offset": {"bar": "missed, with a mean error in a change of 0.92 eV, against a bar of 0.35 and 1.76 for predicting no change", "least_change_taken_as_resolved": "0.95 eV"}, "conduction offset": {"bar": "missed, with a mean error in a change of 0.70 eV, against a bar of 0.35 and 1.42 for predicting no change", "least_change_taken_as_resolved": "0.95 eV"}}}, "warnings": ["HSE06 can miss a magnet's gap by over 1 eV. It makes those of iron(III)'s and chromium(III)'s oxides too wide, and those of manganese(II)'s compounds too narrow.", "Nothing tests how far the two crystals would react in time, or whether this interface could be grown. Other faces, endings or oxygen contents can give very different values."], "caution": "Some of these results are doubtful; see the notes after them.", "substrate": {"formula": "CoF2", "space_group": "P4_2/mnm", "lattice_lengths_A": [4.632, 4.632, 3.179], "face": "(101)", "cells_in_the_ending": 1, "outer_planes_before_relaxing": "F₂, Co₂ at 0.8 Å, F₂ at 1.6 Å, F₂ at 2.6 Å", "on_the_relaxed_bare_face": "each element's outermost atom lies at a depth of 0.0 Å for F and 0.8 Å for Co", "space_group_note": "The group is that without the spins. The cell was relaxed in a magnetic order of lower symmetry.", "hse06_gap_eV": 4.97, "r2scan_rvv10_gap_without_spin_orbit_coupling_eV": 1.71, "spin_orbit_coupling_included": false, "bare_ionisation_energy_eV": 7.57, "bare_electron_affinity_eV": 2.6}, "film": {"formula": "TiO2", "space_group": "P4_2/mnm", "lattice_lengths_A": [4.587, 4.587, 2.957], "face": "(101)", "cells_in_the_ending": 1, "outer_planes_before_relaxing": "O₂, Ti₂ at 0.8 Å, O₂ at 1.5 Å, O₂ at 2.5 Å", "on_the_relaxed_bare_face": "each element's outermost atom lies at a depth of 0.0 Å for O and 0.8 Å for Ti", "note": "The lattice lengths are the unstrained crystal's, and the bare levels the strained film's.", "hse06_gap_eV": 3.37, "r2scan_rvv10_gap_without_spin_orbit_coupling_eV": 2.21, "spin_orbit_coupling_included": false, "bare_ionisation_energy_eV": 7.57, "bare_electron_affinity_eV": 4.2}, "fit": "1 cell of TiO₂(101) on 1 of CoF₂(101), with [010] along [010], in 26.0 Å² and 90 atoms; the film is strained by +2.9% and +1.0% in the plane and −1.0% along its normal", "values": {"valence_offset_eV": -0.58, "conduction_offset_eV": -2.17, "work_of_separation_J_per_m2": 2.21, "shortest_distance_across_A": 2.0, "interface_dipole_eV": -0.58, "alignment": "staggered (type II), with the lower conduction edge in TiO₂ and the higher valence edge in CoF₂"}, "standard_errors": {"valence_offset_eV": 0.07, "conduction_offset_eV": 0.07, "interface_dipole_eV": 0.07}, "definitions": {"valence_offset_eV": "The film's valence edge less the substrate's.", "conduction_offset_eV": "The film's conduction edge less the substrate's.", "work_of_separation_J_per_m2": "The energy to part the interface into two relaxed slabs, with the film still strained.", "shortest_distance_across_A": "The shortest distance between an atom of the substrate and one of the film.", "interface_dipole_eV": "How far joining raises the film's levels against the substrate's, from where a common vacuum level puts them.", "standard_errors": "Rough allowances for tied endings, a field in a slab, charge in r²SCAN's bands or a semimetal's gap on the k-mesh. They aren't statistical, and leave out the method's own error."}, "search": ["the learned potential PET-MAD, with D3's dispersion, relaxed 32 placings, and has a work of separation of 2.18 J/m² for this one", "CoF₂ ends, before relaxing and in one cell of its face, in F₂, Co₂ at 0.8 Å, F₂ at 1.6 Å, F₂ at 2.6 Å", "TiO₂ ends, before relaxing and in one cell of its face, in O₂, Ti₂ at 0.8 Å, O₂ at 1.5 Å, O₂ at 2.5 Å", "the potential has no spin, and was given Zn in place of Co"], "other_endings": [], "bonding": "shortest distance across 2.00 Å (O–Co, the film's atom first); contacts within 1.17 times their covalent radii and 0.7 Å of both atoms' shortest: O–Co 7.7 per nm² at 2.00–2.01 Å, Ti–F 7.7 per nm² at 2.02–2.03 Å", "magnetism": ["bulk CoF₂ is antiferromagnetic, with 2.7 µB on Co, which came lowest from 7 collinear starts in VASP's r²SCAN before it was relaxed; longer and non-collinear orders weren't tried, and the real crystal's may differ", "in our DFT code's spheres, which differ from VASP's, its magnetic atoms nearest the interface have 2.6 µB on Co, against 2.5 µB on Co at the bare face; inside the slab they have 2.6 µB on Co", "CoF₂'s cells are counted as magnetic ones, and its slab's moments needn't cancel", "with spins started as in the bulk, the joined cell has 0.0 µB, and its parts 0.0"], "moments_of_the_structures_atoms_bohr_magnetons": [-0.0, 0.0, 2.52, -2.52, -0.02, 0.02, -0.03, 0.03, 2.57, -2.58, -0.02, 0.02, -0.02, 0.02, 2.58, -2.58, -0.02, 0.02, -0.02, 0.02, 2.58, -2.58, -0.02, 0.02, -0.02, 0.02, 2.58, -2.58, -0.02, 0.02, -0.02, 0.02, 2.59, -2.59, -0.02, 0.02, -0.03, 0.03, 2.56, -2.56, -0.01, 0.01, 0.0, 0.0, -0.0, -0.0, -0.0, 0.0, 0.0, -0.0, -0.0, 0.0, 0.0, -0.0, -0.0, -0.0, -0.0, 0.0, 0.0, 0.0, 0.0, -0.0, -0.0, 0.0, -0.0, 0.0, -0.0, 0.0, -0.0, 0.0, 0.0, -0.0, 0.0, 0.0, 0.0, -0.0, -0.0, 0.0, -0.0, 0.0, 0.0, -0.0, 0.0, -0.0, -0.0, 0.0, 0.01, -0.01, -0.03, 0.03], "structure": {"cell_A": [[4.632, 0.0, 0.0], [0.0, 5.618, 0.0], [0.0, 0.0, 50.4]], "symbols": "F F Co Co F F F F Co Co F F F F Co Co F F F F Co Co F F F F Co Co F F F F Co Co F F F F Co Co F F O O Ti Ti O O O O Ti Ti O O O O Ti Ti O O O O Ti Ti O O O O Ti Ti O O O O Ti Ti O O O O Ti Ti O O O O Ti Ti O O", "substrate_atoms": 42, "positions_from_the_learned_potential_A": [[1.4, 3.86, 6.8], [0.91, 1.05, 6.81], [0.14, 5.1, 7.6], [2.17, 2.29, 7.6], [3.23, 0.61, 8.29], [3.72, 3.42, 8.29], [1.41, 2.14, 9.46], [0.9, 4.95, 9.46], [4.6, 3.3, 10.16], [2.35, 0.49, 10.16], [3.22, 4.48, 10.97], [3.73, 1.67, 10.96], [1.41, 0.42, 12.0], [0.91, 3.23, 12.0], [0.0, 1.58, 12.8], [2.32, 4.39, 12.8], [3.23, 2.74, 13.59], [3.72, 5.55, 13.59], [1.41, 4.24, 14.62], [0.91, 1.43, 14.62], [0.0, 5.4, 15.42], [2.32, 2.59, 15.42], [3.23, 0.94, 16.21], [3.72, 3.75, 16.21], [1.41, 2.44, 17.24], [0.91, 5.25, 17.24], [0.0, 3.6, 18.04], [2.32, 0.79, 18.04], [3.23, 4.76, 18.83], [3.72, 1.95, 18.83], [1.37, 0.65, 19.84], [0.95, 3.45, 19.84], [4.61, 1.87, 20.65], [2.33, 4.68, 20.64], [3.31, 3.13, 21.55], [3.64, 0.32, 21.55], [1.24, 4.47, 22.34], [1.08, 1.66, 22.34], [0.1, 0.14, 23.28], [2.21, 2.94, 23.28], [3.63, 1.77, 24.11], [3.32, 4.58, 24.11], [3.63, 0.21, 43.6], [3.34, 3.02, 43.59], [2.56, 4.46, 42.82], [4.41, 1.64, 42.82], [0.94, 3.34, 42.17], [1.39, 0.54, 42.18], [3.7, 1.79, 41.17], [3.27, 4.6, 41.16], [2.22, 0.61, 40.48], [0.13, 3.41, 40.5], [0.94, 4.94, 39.72], [1.38, 2.13, 39.72], [3.72, 3.42, 38.76], [3.23, 0.61, 38.76], [2.36, 2.28, 38.0], [0.01, 5.07, 38.01], [0.91, 0.94, 37.26], [1.4, 3.76, 37.27], [3.71, 5.06, 36.3], [3.23, 2.25, 36.3], [2.36, 3.93, 35.54], [0.01, 1.1, 35.55], [0.91, 2.59, 34.8], [1.4, 5.41, 34.81], [3.71, 1.09, 33.84], [3.23, 3.9, 33.84], [2.36, 5.58, 33.08], [0.01, 2.75, 33.09], [0.91, 4.24, 32.34], [1.4, 1.44, 32.34], [3.71, 2.74, 31.38], [3.23, 5.55, 31.38], [2.36, 1.61, 30.62], [0.01, 4.4, 30.63], [0.91, 0.24, 29.86], [1.41, 3.06, 29.87], [3.69, 4.36, 28.92], [3.25, 1.56, 28.92], [2.4, 3.16, 28.15], [4.59, 0.33, 28.14], [0.96, 1.83, 27.41], [1.35, 4.64, 27.41], [3.62, 0.36, 26.5], [3.33, 3.17, 26.5], [2.22, 4.94, 25.76], [0.1, 2.13, 25.76], [1.17, 3.34, 24.96], [1.15, 0.53, 24.96]], "relaxed_positions_A": [[1.4, 3.86, 6.8], [0.91, 1.05, 6.81], [0.14, 5.1, 7.6], [2.17, 2.29, 7.6], [3.23, 0.61, 8.29], [3.72, 3.42, 8.29], [1.41, 2.14, 9.46], [0.9, 4.95, 9.46], [4.6, 3.3, 10.16], [2.35, 0.49, 10.16], [3.22, 4.48, 10.97], [3.73, 1.67, 10.96], [1.41, 0.42, 12.0], [0.91, 3.23, 12.0], [0.0, 1.58, 12.8], [2.32, 4.39, 12.8], [3.23, 2.74, 13.59], [3.72, 5.55, 13.59], [1.41, 4.24, 14.62], [0.91, 1.43, 14.62], [0.0, 5.4, 15.42], [2.32, 2.59, 15.42], [3.23, 0.94, 16.21], [3.72, 3.75, 16.21], [1.41, 2.44, 17.24], [0.91, 5.25, 17.24], [0.0, 3.6, 18.04], [2.32, 0.79, 18.04], [3.23, 4.76, 18.83], [3.72, 1.95, 18.83], [1.37, 0.63, 19.84], [0.95, 3.44, 19.84], [4.62, 1.83, 20.65], [2.33, 4.64, 20.66], [3.28, 3.05, 21.53], [3.67, 0.24, 21.53], [1.23, 4.44, 22.36], [1.09, 1.63, 22.36], [0.1, 0.16, 23.31], [2.21, 2.96, 23.31], [3.63, 1.77, 24.11], [3.32, 4.58, 24.11], [3.63, 0.2, 43.61], [3.34, 3.01, 43.6], [2.57, 4.45, 42.83], [4.41, 1.63, 42.83], [0.94, 3.33, 42.19], [1.39, 0.53, 42.19], [3.7, 1.78, 41.18], [3.27, 4.59, 41.18], [2.22, 0.6, 40.49], [0.13, 3.4, 40.51], [0.94, 4.93, 39.74], [1.39, 2.12, 39.74], [3.72, 3.41, 38.78], [3.23, 0.6, 38.78], [2.36, 2.27, 38.02], [0.01, 5.06, 38.03], [0.91, 0.93, 37.28], [1.4, 3.75, 37.28], [3.71, 5.05, 36.32], [3.24, 2.24, 36.32], [2.36, 3.92, 35.56], [0.01, 1.09, 35.57], [0.91, 2.58, 34.82], [1.4, 5.4, 34.82], [3.71, 1.08, 33.86], [3.24, 3.89, 33.86], [2.36, 5.57, 33.1], [0.01, 2.74, 33.11], [0.91, 4.23, 32.36], [1.4, 1.43, 32.36], [3.71, 2.73, 31.4], [3.24, 5.54, 31.4], [2.36, 1.6, 30.64], [0.01, 4.39, 30.65], [0.91, 0.24, 29.87], [1.41, 3.06, 29.88], [3.7, 4.36, 28.93], [3.26, 1.56, 28.93], [2.38, 3.13, 28.15], [4.59, 0.31, 28.16], [0.96, 1.84, 27.42], [1.36, 4.65, 27.42], [3.63, 0.37, 26.51], [3.32, 3.18, 26.51], [2.23, 4.94, 25.77], [0.1, 2.12, 25.78], [1.16, 3.34, 24.98], [1.16, 0.53, 24.97]], "largest_force_eV_per_A": 0.06}, "notes_on_the_results": {"warnings": ["The slab of TiO₂ carries a field, by which its levels are put 0.45 eV lower at the interface than in its middle. The values are less sure for that.", "CoF₂'s d shells can be filled in several ways of nearly equal energy, and no lower one was sought, in the bulk or in a slab. Its gap and the work are less sure for that."]}, "run_times": ["structure search with the learned potential PET-MAD and D3 (90 atoms): 238 s on 16 vCPUs (AMD EPYC).", "r²SCAN+rVV10 potentials and edges of a bulk crystal in our DFT code, 2 runs (6 atoms): 4 to 6 s each on 16 vCPUs (AMD EPYC).", "HSE06 band edges of a bulk crystal in our DFT code, 2 runs (6 atoms): 6 to 8 s each on 16 vCPUs (AMD EPYC).", "r²SCAN+rVV10 relaxation of a slab in our DFT code, 3 runs (42 to 90 atoms): 54 to 1,985 s each on 16 vCPUs (Intel Xeon).", "r²SCAN+rVV10 single point of a slab in our DFT code, 3 runs (42 to 90 atoms): 44 to 479 s each on 16 vCPUs (Intel Xeon)."]}